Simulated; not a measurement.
{"reaction": "GeH4 + HCOOH → GeH3OCHO + H2", "what": "Protolysis in the gas: the HCOO of HCOOH takes the place of H on Ge, and that leaves with its H.", "about": "One reaction of two uncharged molecules in the gas. The first is a precursor for atomic layer or chemical vapour deposition, a fragment of one or the product of its earlier exchanges, and the other a co-reactant, etchant, by-product or radical that it may meet. Such reactions run where doses overlap, and are only analogues of those on a surface. The reaction was listed by rule, so the same pair may react faster in another way, and its molecules may never have been made. Each is taken as a monomer, though some, such as BH3 and many of Al's, dimerise. Formulas show which atoms are joined, and no multiple bonds.", "method": {"program": "PySCF 2.15.1, in Gaussian basis sets with density fitting. Elements beyond Kr have scalar-relativistic core potentials, and lighter ones no relativity.", "search": "The learned potential OrbMol-v2 searched each molecule's shapes, conformers and spins. It sought the path from random guesses with the bonds half made, and by drawing the free molecules together, and followed each saddle down on both sides. Isomers of one complex are taken to interconvert freely.", "structures": "The lowest few forms of each molecule and the lowest path's saddles were relaxed in ωB97X-D3(BJ), in def2-TZVP with def2-SVP on C and H. So were that path's intermediates, and the reactants' complex and the deepest one where the potential binds them by over 34 kJ/mol, in one whole spin. That functional also gave the harmonic vibrations (by finite differences), the dipoles, the Mayer bond orders and the Hirshfeld charges, whose free atoms are spherical, spin-restricted Hartree–Fock ones.", "energies": "Single points on those structures in def2-TZVPD, with no counterpoise correction. ωB97M-V is the main method, and each molecule has the spin that is lowest in it. Open shells are unrestricted, and so is a singlet saddle, pair's complex or molecule with a partly filled d shell, where ωB97X-D3(BJ) finds that lower. Those states were tested for stability only in that functional, from which the others start. The d⁰ molecules of Cr, Ru and Os were tested too, unless a doubt says otherwise, but are taken as open shells only where all four functionals prefer that by 8 kJ/mol or more, since exact exchange favours it. Other singlet molecules are restricted and untested. r²SCAN has no exact exchange, and usually puts barriers too low. Spin–orbit coupling is left out, but for the levels of free O, OH and halogen atoms, which are from separate first-order PBE0 runs in our DFT code.", "CCSD(T)": "On restricted Hartree–Fock orbitals with a frozen core, in def2-TZVPP, plus MP2's change on going to def2-QZVPP. It isn't extrapolated to a complete basis. Transition metals' outer s and p shells, and the d shells of Ga to Br and In to I, are correlated in these valence bases with no counterpoise correction, which overbinds their saddles and complexes (by up to 26 kJ/mol, or 39%, in a few tests in MP2).", "thermal_terms": "Ideal gases at 1 bar, of rigid rotors with unscaled harmonic vibrations, each in one conformer. The entropy of modes under about 100 cm⁻¹ is damped by Grimme's formula. All the methods share these terms.", "rates": "Transition-state theory from the free reactants over each saddle, with Eckart's tunnelling. That is in series with their meeting, as hard spheres 5 Å across, and with the products' parting, by detailed balance with such a meeting (or for a single product, with its falling apart at kT/h). They're forward rates, in the limit of high pressure, with any complex in a steady state. An error of 10 kJ/mol changes one eightfold at 300 °C. The shared entropies' error can be tenfold too, and isn't in the spread."}, "known_errors": ["Against measurements on small molecules, ωB97M-V missed three of our five marks. Its reaction enthalpies are off by 7 kJ/mol on average (8%) in 27 cases with no transition metal, which passed, and by 20 (24%) in 14 with one, which missed. Its 16 rates of abstraction are off threefold on average, which passed. Its 12 other rates are off twentyfold, and their changes between like cases by 106%, which missed. The worst are its only two of transition metals: Ti(NMe2)4 with NH3 is ten million times too slow, for no known reason, and Fe(CO)4 with H2, which changes spin, 20,000 times too fast. Its 20 activation energies are off by 7 kJ/mol (42%), which missed. In that order CCSD(T), which lacks that Ti case, is off by 6%, 16%, elevenfold, eightfold and 21%. Four more cases have no calculated rate. Nearly all the rates are of silanes and germanes, and none is of Mo, W, Ru, Rh or Ir, nor of an exchange between centres, a silylation, an addition to an oxo or a transfer of O.", "In 47 random cases with a rate, most of them small, a separate search from other random starts gave one over ten times higher in 1 (2%), by 300,000 times, and over ten times lower in 2.", "DFT refines only the potential's lowest saddle for a stage, unless that fails. "], "molecules": {"GeH4": {"spin": "singlet", "reacting_bonds": ["Ge–H 1.53 Å, order 0.96"], "charges_e": ["Ge +0.24"], "dipole_D": 0.0, "symmetry_number": 12}, "HCOOH": {"spin": "singlet", "reacting_bonds": ["H–O 0.97 Å, order 0.95"], "dipole_D": 1.52, "symmetry_number": 1}, "GeH3OCHO": {"spin": "singlet", "reacting_bonds": ["Ge–O 1.84 Å, order 0.80; summed over that group's 2 donor atoms, 0.89"], "charges_e": ["Ge +0.40"], "dipole_D": 1.76, "symmetry_number": 1}, "H2": {"spin": "singlet", "reacting_bonds": ["H–H 0.76 Å, order 1.00"], "dipole_D": 0.0, "symmetry_number": 2}}, "reaction_enthalpy_at_298_K_kJ_mol": {"ωB97M-V": -24.3, "PW6B95-D3(BJ)": -24.9, "PBE0-D3(BJ)": -17.8, "r²SCAN-D4": -27.4, "CCSD(T)": -25.3, "range": "9.6 kJ/mol, 40% of their mean size", "signs": "agree"}, "of_which_zero_point_kJ_mol": -15.2, "reaction_entropy_at_298_K_J_mol_K": -23.1, "ωB97M-V_reaction_free_energy_at_1_bar_kJ_mol": {"100 °C": -15.8, "200 °C": -14.1, "300 °C": -12.7, "400 °C": -11.7}, "paths": [{"whole_spin": "singlet", "tries": 192, "path": "The lowest found. A lower one may exist.", "stages": [{"saddle_between": "the reactants' complex and the products' complex, by descents in DFT", "imaginary_mode_cm-1": "976i", "enthalpy_over_the_free_reactants_at_298_K_kJ_mol": {"ωB97M-V": 153.7, "PW6B95-D3(BJ)": 149.1, "PBE0-D3(BJ)": 141.0, "r²SCAN-D4": 132.1, "CCSD(T)": 162.3, "range": "30.2 kJ/mol, 20% of their mean size", "signs": "agree"}, "of_which_zero_point_kJ_mol": -4.5, "entropy_at_298_K_J_mol_K": -136.2, "parting": ["Ge–H 1.84 Å, order 0.40", "H–O 1.34 Å, order 0.31"], "forming": ["Ge–O 2.06 Å, order 0.49; summed over that group's 2 donor atoms, 0.52", "H–H 0.93 Å, order 0.54"], "other_bonds_between_the_two": ["Ge–H 2.28 Å, order 0.14"], "charge_on_the_first_reactants_atoms_e": 0.12, "structure_Å": "Ge 0.00 0.00 0.00; H 0.36 1.29 -0.77; H -0.22 0.14 1.51; H -0.78 -1.63 -0.32; H 1.23 -0.92 -0.25; O -1.90 0.61 -0.50; C -2.95 -0.09 -0.34; H -3.91 0.38 -0.64; O -2.96 -1.26 0.11; H -1.66 -1.56 -0.04"}]}], "rates": {"°C": [100, 200, 300, 400], "log10_rate_constant_cm3_per_molecule_and_s": {"ωB97M-V": [-34.8, -30.1, -27.1, -24.9], "PW6B95-D3(BJ)": [-34.1, -29.6, -26.7, -24.5], "PBE0-D3(BJ)": [-33.0, -28.7, -25.9, -23.9], "r²SCAN-D4": [-31.7, -27.7, -25.1, -23.2], "CCSD(T)": [-36.0, -31.1, -27.9, -25.5], "range": [4.3, 3.4, 2.8, 2.3]}, "ωB97M-V_log10_chance_per_collision": [-25.4, -20.8, -17.8, -15.6], "ωB97M-V_limited_at_300_°C_by": "a saddle", "ωB97M-V_tunnelling_factor_at_the_highest_saddle": [2.0, 1.5, 1.3, 1.2]}, "run_times": ["search over shapes, conformers and spins, with the learned potential OrbMol-v2, 4 runs (2 to 8 atoms): 10 to 25 s each on 4 vCPUs (AMD EPYC, Intel Xeon).", "ωB97X-D3(BJ) relaxations and vibrations, and single points in four functionals, in PySCF, 4 runs (2 to 8 atoms): 8 to 218 s each on 4 vCPUs (AMD EPYC).", "search for a reaction's path, with the learned potential OrbMol-v2, 2 runs (10 atoms): 243 to 296 s each on 16 vCPUs (AMD EPYC).", "ωB97X-D3(BJ) saddle search and vibrations, and single points in four functionals, in PySCF (10 atoms): 311 s on 8 vCPUs (AMD EPYC).", "CCSD(T) in a triple-zeta basis, and MP2 in that and a quadruple-zeta one, in PySCF, 2 runs (8 to 10 atoms): 92 to 215 s each on 8 vCPUs (AMD EPYC).", "CCSD(T) in a triple-zeta basis, and MP2 in that and a quadruple-zeta one, in PySCF, 3 runs (2 to 5 atoms): 4 to 44 s each on 4 vCPUs (AMD EPYC)."]}